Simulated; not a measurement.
{"property": "local vibrational modes of a defect", "host": "bixbyite Y₂O₃", "formula": "Y2O3", "defect": "Si on a site of Y paired with Zr on a site of Y", "symbol": "Si_Y–Zr_Y", "charge": "0", "space_group_of_the_host": "Ia-3", "series": ["Local modes of Si on a site of Y paired with another defect, in bixbyite Y₂O₃", "Local modes of Si_Y–Zr_Y in bixbyite Y₂O₃, by charge", "Local modes of Si_Y–Zr_Y(0) across hosts"], "method": "Every value is calculated by DFT, and not measured, in the plane-wave PAW program VASP 6.6.1, and is in the meta-GGA r²SCAN unless it's under another method's name. The cell has 80 sites, on the lattice of r²SCAN in our DFT code, with one mean-value k-point, a cutoff of 500 eV and the PAW files O_GW_new, Si, Y_sv and Zr_sv_GW. Each run began with a rough one in PBEsol. The form and spin that it starts from were the lowest at this charge in HSE06, in a search of many sites, shapes and spins in our DFT code, on an earlier build, in which this charge is stable for some Fermi levels. That leaves out states whose carrier spreads into the host's bands. Such a search misses a lower form in about 4% of cases. r²SCAN relaxed that start, and moved the light atom (Si#1) by ±0.02 Å along three axes. The other force constants began as the perfect supercell's in r²SCAN, with guessed springs for new bonds. Those that a local mode needs were then calculated, by further moves along it, until at least 95% of it lay along calculated moves. That analysis is by our own code. To compare methods, the screened hybrid HSE06 and the GGAs PBEsol and RPBE were each set to relax the defect in that cell, and to move it there along the highest of those modes, up to three (only the highest of a degenerate set), allowing for a small change in their shape. All keep that one lattice. Each method's own would change its values. There is no dispersion term, spin–orbit coupling, temperature or zero-point expansion of the lattice.", "lab_check": "For modes of heavier atoms, r²SCAN passed a check against 45 measured lines in semiconductors, with none in an oxide. It found no mode for one. Its harmonic values of the rest were 2.0% off on average and 9% at worst, and its changes between defects in one host were 8% off, with the right sign in 269 of the 270 that were over 3%. HSE06 was about 2% off, and PBEsol and RPBE 3 to 4% too low. Over both H and heavier atoms, 45 isotope shifts were 4.6% off. Most of the measured lines were read in abstracts, reviews and tables, and no mode in a gap of the host's bands was among them.", "known_error": "In 95 defects in oxides, nitrides and other crystals with wide gaps, a cell of about twice this size changed local modes by 0.5% on average and 2.6% at most, but for one that relaxed otherwise. A 2×2×2 k-mesh changed those of about 120 defects by 0.2% on average and 3% at most. Harder PAW files at 950 eV changed 115 defects' modes by 0.5% on average and 7% at most. Moving every atom changed three defects' by at most 0.2%. A mode near a band's edge can count as local in one cell and not in another, and one can be missed if it's weakly localised, above all in a gap, or if it lies mostly on a displaced neighbour. Under 1,000 cm⁻¹ HSE06's values, which come from its forces, are now and then rough. ", "definitions": "A local mode here lies outside the perfect crystal's phonon bands (over 1% above their top, or in a gap and 2.5% clear of them), and has at least 30% of its kinetic energy on the light atoms and their neighbours. The defect's other atoms may have modes of their own, which are given apart, and only where they were calculated and lie over 2% above the bands. The point group is that of the atoms within about 3 Å of the defect, to 0.05 Å. Modes that it makes degenerate are given as one, at their mean, since the cell's shape and its k-points can split them, and can lower the point group too. Wavenumbers are harmonic unless they're called anharmonic, and are for each element's commonest isotope. Whether a mode shows in infrared absorption or Raman scattering isn't calculated. A light atom's force constants and own wavenumbers are with every other atom held, along its three principal axes, and aren't lines of a spectrum. Its quartiles are those of the wavenumbers among which its kinetic energy along that axis is shared once all atoms move. Inside the host's bands these are rough, since they rest mostly on the perfect crystal's force constants, and are no sharp lines. A small v is a vacancy.", "structure_in_r²SCAN": {"shape": "One Si lies between the sites, with 3 O at 1.70 to 1.71 Å and 3 Y at 2.90 to 3.02 Å. One Zr lies on a 6-fold site of Y, with 6 O at 2.03 to 2.25 Å. A 6-fold site of Y is empty, 1.36 Å from the Si and 3.51 Å from the Zr. Those two atoms are 4.77 Å apart.", "point_group": "C1", "atoms_Å": {"Si#1": "0.000 0.000 0.000", "O#2": "0.394 0.450 -1.590", "O#3": "-1.642 0.400 0.197", "O#4": "0.609 -1.545 0.393", "Y#5": "2.009 2.023 -0.555", "Y#6": "-0.885 2.014 1.965", "Y#7": "1.932 -0.465 2.270", "Zr#8": "-1.060 -3.250 -3.327"}, "largest_force_left_eV/Å": 0.006}, "electrons_in_r²SCAN": {"net_spin_μB": 0, "least_gap_within_one_spin_at_the_k_point_eV": 2.72, "energies_of_other_net_spins_above_it_unrelaxed_eV": {"2 μB": 2.77}}, "top_of_the_host's_phonon_bands_in_r²SCAN": "619 cm⁻¹, from the force constants of a perfect cell of 160 sites. Those lack the long-range field of the longest longitudinal optical waves, which may lie higher, or in a gap. Without that field a gap among the optical bands can also close, and a mode in it then isn't listed.", "local_modes": [{"r²SCAN_wavenumber_cm⁻¹": 757, "degeneracy": 1, "lies": "22% above the host's phonon bands", "shares_of_its_kinetic_energy": {"Si#1": 0.4, "O#3": 0.34, "O#4": 0.15}, "moves_for_a_longest_of_1": {"Si#1": "0.65 -0.48 0.10", "O#2": "-0.01 0.08 -0.18", "O#3": "-0.98 0.16 0.07", "O#4": "-0.20 0.63 -0.08"}, "changes_of_bonds_with_those_moves": {"Si#1–O#2": 0.26, "Si#1–O#3": 1.73, "Si#1–O#4": -1.35, "Si#1–Y#5": -0.1, "Si#1–Y#6": 0.47, "Si#1–Y#7": -0.59}, "direction_of_Si#1's_move": "11° from a ⟨110⟩ direction", "isotopes_in_r²SCAN": [{"change": "³⁰Si in place of ²⁸Si at Si#1", "wavenumber_cm⁻¹": 747, "shift_cm⁻¹": -10.0}, {"change": "¹⁸O in place of ¹⁶O at O#3", "wavenumber_cm⁻¹": 745, "shift_cm⁻¹": -12.6}], "by_method_cm⁻¹": {"r²SCAN": 757, "HSE06": 762, "PBEsol": 723, "RPBE": 736}, "methods'_range_as_%_of_their_mean": 5.2}, {"r²SCAN_wavenumber_cm⁻¹": 754, "degeneracy": 1, "lies": "22% above the host's phonon bands", "motion": "It mainly stretches O#2–Si#1.", "shares_of_its_kinetic_energy": {"O#2": 0.55, "Si#1": 0.35, "O#3": 0.02}, "moves_for_a_longest_of_1": {"Si#1": "-0.22 -0.14 0.55", "O#2": "0.22 0.16 -0.96", "O#3": "0.19 0.00 -0.04", "O#4": "0.01 0.08 -0.05"}, "changes_of_bonds_with_those_moves": {"Si#1–O#2": 1.6, "Si#1–O#3": -0.43, "Si#1–O#4": -0.26, "Si#1–Y#5": 0.36, "Si#1–Y#6": -0.35, "Si#1–Y#7": -0.31}, "direction_of_Si#1's_move": "25° from a ⟨100⟩ direction", "isotopes_in_r²SCAN": [{"change": "³⁰Si in place of ²⁸Si at Si#1", "wavenumber_cm⁻¹": 746, "shift_cm⁻¹": -8.9}, {"change": "¹⁸O in place of ¹⁶O at O#2", "wavenumber_cm⁻¹": 733, "shift_cm⁻¹": -21.7}], "by_method_cm⁻¹": {"r²SCAN": 754, "HSE06": 760, "PBEsol": 720, "RPBE": 733}, "methods'_range_as_%_of_their_mean": 5.5}, {"r²SCAN_wavenumber_cm⁻¹": 705, "degeneracy": 1, "lies": "14% above the host's phonon bands", "shares_of_its_kinetic_energy": {"O#4": 0.4, "O#3": 0.23, "Si#1": 0.21, "O#2": 0.06}, "moves_for_a_longest_of_1": {"Si#1": "0.24 0.48 0.08", "O#2": "0.08 0.00 -0.38", "O#3": "-0.77 0.02 0.07", "O#4": "0.19 -0.98 0.09"}, "changes_of_bonds_with_those_moves": {"Si#1–O#2": 0.27, "Si#1–O#3": 0.86, "Si#1–O#4": 1.31, "Si#1–Y#5": -0.53, "Si#1–Y#6": -0.34, "Si#1–Y#7": -0.16}, "direction_of_Si#1's_move": "20° from a ⟨110⟩ direction", "isotopes_in_r²SCAN": [{"change": "³⁰Si in place of ²⁸Si at Si#1", "wavenumber_cm⁻¹": 700, "shift_cm⁻¹": -4.9}], "by_method_cm⁻¹": {"r²SCAN": 705, "HSE06": 710, "PBEsol": 671, "RPBE": 687}, "methods'_range_as_%_of_their_mean": 5.6}], "light_atoms_in_r²SCAN": [{"atom": "Si#1", "neighbours_Å": {"O#2": 1.698, "O#3": 1.702, "O#4": 1.707, "Y#5": 2.905, "Y#6": 2.95, "Y#7": 3.017}, "principal_axes": [{"axis": "0.78 -0.63 0.00", "force_constant_eV/Å²": 30.6, "own_wavenumber_cm⁻¹": 546, "quartiles_cm⁻¹": [240, 430, 760]}, {"axis": "0.30 0.38 -0.88", "force_constant_eV/Å²": 27.9, "own_wavenumber_cm⁻¹": 521, "quartiles_cm⁻¹": [240, 380, 750]}, {"axis": "-0.55 -0.68 -0.48", "force_constant_eV/Å²": 21.6, "own_wavenumber_cm⁻¹": 458, "quartiles_cm⁻¹": [260, 410, 550]}]}], "bonds_by_method_Å": {"mean from Si#1 to O#2, O#3 and O#4": {"r²SCAN": 1.702, "HSE06": 1.7, "PBEsol": 1.718, "RPBE": 1.716}}, "host_crystal": {"primitive_cell_Å": ["5.3045 5.3045 5.3045", "5.3045 -5.3045 -5.3045", "-5.3045 5.3045 -5.3045"], "supercell_matrices": {"80 sites": [[1, 0, 1], [0, 1, 1], [-1, -1, 0]]}}, "run_times": ["r²SCAN relaxation, force constants and local modes, in VASP, in the small cell (80 atoms): 2,799 s on 16 vCPUs (AMD EPYC).", "HSE06 relaxation and displacements, in VASP, in the small cell (80 atoms): 5,519 s on 32 vCPUs (AMD EPYC).", "PBEsol relaxation and displacements, in VASP, in the small cell (80 atoms): 624 s on 16 vCPUs (AMD EPYC).", "RPBE relaxation and displacements, in VASP, in the small cell (80 atoms): 762 s on 16 vCPUs (AMD EPYC).", "r²SCAN single point at another spin, in VASP, in the small cell (80 atoms): 326 s on 16 vCPUs (Intel Xeon)."]}